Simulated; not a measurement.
{"series": "Selective deposition: each precursor on a layer of OctSH [1-octanethiol] on bare Mo(110)", "what_changes": "the precursor", "about": "These values are gathered from the members' own records, and the series may have further members that aren't given here. A pair of members is compared in the methods that have both. The methods disagree on it if two put it in opposite orders, each by more than any stated margin, and it's otherwise too close to tell if one is within that margin. Signs are counted likewise. A percentage is null where the mean size is within the margin. Agreement between methods doesn't show that they're right.", "quantities": [{"quantity": "the whole precursor's adsorption energy on the full layer, in eV", "methods_and_checks": ["Plane-wave PAW DFT on slabs in the DFT code. Learned potentials proposed the structures, r²SCAN+rVV10 converged them, and any other method is a single point on those. Energies have no zero-point terms. Each member has the fastest of its searched reactions, by transition-state theory at 250 °C and 10 Pa, so the sort can change along the series. A product can fall back until its by-product leaves, or until a further step uses it up, which is assumed to take a second. An H atom that splits off an arriving molecule on a metal is assumed not to return. The layer is one packing in a small periodic cell, on an ideal slab, and a missing molecule repeats in every cell. A real layer has a range of gaps, and boundaries and dirt, and can spread aside to make room. A co-reactant can also change it, as by hydrolysing a silane's remaining ligands. So these numbers don't say whether a real film grows. No barrier in a layer has been checked against a measurement. Forty cases on layers were searched again, from another seed and with twice the effort. In r²SCAN+rVV10, 76 bound states moved by 0.06 eV on average (5% of the binding), and three were lower by 0.2 to 0.9 eV. 126 reactions' tops moved by 0.15 eV (13% of their mean distance from the gas's level): 12 were lower by 0.2 to 1.3 eV, and 14 higher by 0.2 to 1.0. So the fastest rate at 250 °C moved over a hundredfold on 17 of 75 faces. Both searches share their potentials and their rules for sites, and can miss the same path. These are calculated steps on ideal slabs, and no forecast of whether or where a film grows, even where the methods agree. A rule that we built on such steps called 22 of 50 published cases of selective deposition rightly (44%), where always saying “no selectivity” gets 25."], "members": [{"member": "Mo(CO)₆ [hexacarbonylmolybdenum]", "r²SCAN+rVV10": -0.38, "rev-vdW-DF2": -0.31, "optB88-vdW": -0.49}, {"member": "MoCl₅ [molybdenum pentachloride]", "note": "It's held by a transfer of charge, with no bond, and so this depends on its coverage.", "r²SCAN+rVV10": -1.28, "rev-vdW-DF2": -1.01, "optB88-vdW": -1.2}], "agreement": {"margin": 0.1, "all methods": {"on_each_member's_sign": {"agree": 2, "disagree": 0}, "on_each_pair's_order": {"agree": 1, "disagree": 0}}, "rev-vdW-DF2 against r²SCAN+rVV10": {"on_each_member's_sign": {"agree": 2, "disagree": 0}, "on_each_pair's_order": {"agree": 1, "disagree": 0}, "mean_difference": 0.17, "mean_absolute_difference_as_percent_of_the_mean_size": 20.5, "mean_absolute_difference_in_changes_between_members_as_percent_of_their_mean_size": 22.2}, "optB88-vdW against r²SCAN+rVV10": {"on_each_member's_sign": {"agree": 2, "disagree": 0}, "on_each_pair's_order": {"agree": 1, "disagree": 0}, "mean_difference": -0.015, "mean_absolute_difference_as_percent_of_the_mean_size": 11.4, "mean_absolute_difference_in_changes_between_members_as_percent_of_their_mean_size": 21.1}}}, {"quantity": "the energy of the fastest reaction's top on the full layer, from the reactants, in eV", "methods_and_checks": ["Plane-wave PAW DFT on slabs in the DFT code. Learned potentials proposed the structures, r²SCAN+rVV10 converged them, and any other method is a single point on those. Energies have no zero-point terms. Each member has the fastest of its searched reactions, by transition-state theory at 250 °C and 10 Pa, so the sort can change along the series. A product can fall back until its by-product leaves, or until a further step uses it up, which is assumed to take a second. An H atom that splits off an arriving molecule on a metal is assumed not to return. The layer is one packing in a small periodic cell, on an ideal slab, and a missing molecule repeats in every cell. A real layer has a range of gaps, and boundaries and dirt, and can spread aside to make room. A co-reactant can also change it, as by hydrolysing a silane's remaining ligands. So these numbers don't say whether a real film grows. No barrier in a layer has been checked against a measurement. Forty cases on layers were searched again, from another seed and with twice the effort. In r²SCAN+rVV10, 76 bound states moved by 0.06 eV on average (5% of the binding), and three were lower by 0.2 to 0.9 eV. 126 reactions' tops moved by 0.15 eV (13% of their mean distance from the gas's level): 12 were lower by 0.2 to 1.3 eV, and 14 higher by 0.2 to 1.0. So the fastest rate at 250 °C moved over a hundredfold on 17 of 75 faces. Both searches share their potentials and their rules for sites, and can miss the same path. These are calculated steps on ideal slabs, and no forecast of whether or where a film grows, even where the methods agree. A rule that we built on such steps called 22 of 50 published cases of selective deposition rightly (44%), where always saying “no selectivity” gets 25."], "members": [{"member": "Mo(CO)₆ [hexacarbonylmolybdenum]", "note": "[C₈H₁₇S]* + Mo(CO)₆ → [C₈H₁₇S]Mo(CO)₅* + CO, where the inhibitor's group is in square brackets. Its top is a constrained structure, and no saddle. Somewhere on its path other bonds changed too, or an inhibitor was pushed up.", "r²SCAN+rVV10": 2.87, "rev-vdW-DF2": 3.25, "optB88-vdW": 3.52}, {"member": "MoCl₅ [molybdenum pentachloride]", "note": "[C₈H₁₇S]* + MoCl₅ → Cl* + [C₈H₁₇S]MoCl₄*, where the inhibitor's group is in square brackets. Its top is a constrained structure, and no saddle.", "r²SCAN+rVV10": 1.34, "rev-vdW-DF2": 2.16, "optB88-vdW": 2.09}, {"member": "MoO₂Cl₂ [dichlorodioxomolybdenum]", "note": "MoO₂Cl₂ → MoO₂Cl* + Cl*. Its top is a constrained structure, and no saddle. Somewhere on its path inhibitors have moved across the face, with no barrier calculated for that.", "r²SCAN+rVV10": 1.77, "rev-vdW-DF2": 2.34, "optB88-vdW": 2.26}], "agreement": {"margin": 0.1, "all methods": {"on_each_member's_sign": {"agree": 3, "disagree": 0}, "on_each_pair's_order": {"agree": 3, "disagree": 0}}, "rev-vdW-DF2 against r²SCAN+rVV10": {"on_each_member's_sign": {"agree": 3, "disagree": 0}, "on_each_pair's_order": {"agree": 3, "disagree": 0}, "mean_difference": 0.59, "mean_absolute_difference_as_percent_of_the_mean_size": 29.6, "mean_absolute_difference_in_changes_between_members_as_percent_of_their_mean_size": 28.8}, "optB88-vdW against r²SCAN+rVV10": {"on_each_member's_sign": {"agree": 3, "disagree": 0}, "on_each_pair's_order": {"agree": 3, "disagree": 0}, "mean_difference": 0.63, "mean_absolute_difference_as_percent_of_the_mean_size": 31.6, "mean_absolute_difference_in_changes_between_members_as_percent_of_their_mean_size": 17.0}}}, {"quantity": "the whole precursor's adsorption energy on the layer with one molecule missing, in eV", "methods_and_checks": ["Plane-wave PAW DFT on slabs in the DFT code. Learned potentials proposed the structures, r²SCAN+rVV10 converged them, and any other method is a single point on those. Energies have no zero-point terms. Each member has the fastest of its searched reactions, by transition-state theory at 250 °C and 10 Pa, so the sort can change along the series. A product can fall back until its by-product leaves, or until a further step uses it up, which is assumed to take a second. An H atom that splits off an arriving molecule on a metal is assumed not to return. The layer is one packing in a small periodic cell, on an ideal slab, and a missing molecule repeats in every cell. A real layer has a range of gaps, and boundaries and dirt, and can spread aside to make room. A co-reactant can also change it, as by hydrolysing a silane's remaining ligands. So these numbers don't say whether a real film grows. No barrier in a layer has been checked against a measurement. Forty cases on layers were searched again, from another seed and with twice the effort. In r²SCAN+rVV10, 76 bound states moved by 0.06 eV on average (5% of the binding), and three were lower by 0.2 to 0.9 eV. 126 reactions' tops moved by 0.15 eV (13% of their mean distance from the gas's level): 12 were lower by 0.2 to 1.3 eV, and 14 higher by 0.2 to 1.0. So the fastest rate at 250 °C moved over a hundredfold on 17 of 75 faces. Both searches share their potentials and their rules for sites, and can miss the same path. These are calculated steps on ideal slabs, and no forecast of whether or where a film grows, even where the methods agree. A rule that we built on such steps called 22 of 50 published cases of selective deposition rightly (44%), where always saying “no selectivity” gets 25."], "members": [{"member": "Mo(CO)₆ [hexacarbonylmolybdenum]", "r²SCAN+rVV10": -0.44, "rev-vdW-DF2": -0.25, "optB88-vdW": -0.48}, {"member": "MoCl₅ [molybdenum pentachloride]", "note": "It binds more strongly beyond a barrier to its entry. It's held by a transfer of charge, with no bond, and so this depends on its coverage.", "r²SCAN+rVV10": -1.57, "rev-vdW-DF2": -1.22, "optB88-vdW": -1.44}, {"member": "MoO₂Cl₂ [dichlorodioxomolybdenum]", "note": "It binds more strongly beyond a barrier to its entry. ", "r²SCAN+rVV10": -0.81, "rev-vdW-DF2": -0.61, "optB88-vdW": -0.77}], "agreement": {"margin": 0.1, "all methods": {"on_each_member's_sign": {"agree": 3, "disagree": 0}, "on_each_pair's_order": {"agree": 3, "disagree": 0}}, "rev-vdW-DF2 against r²SCAN+rVV10": {"on_each_member's_sign": {"agree": 3, "disagree": 0}, "on_each_pair's_order": {"agree": 3, "disagree": 0}, "mean_difference": 0.247, "mean_absolute_difference_as_percent_of_the_mean_size": 26.2, "mean_absolute_difference_in_changes_between_members_as_percent_of_their_mean_size": 14.2}, "optB88-vdW against r²SCAN+rVV10": {"on_each_member's_sign": {"agree": 3, "disagree": 0}, "on_each_pair's_order": {"agree": 3, "disagree": 0}, "mean_difference": 0.0433, "mean_absolute_difference_as_percent_of_the_mean_size": 7.4, "mean_absolute_difference_in_changes_between_members_as_percent_of_their_mean_size": 15.0}}}, {"quantity": "the energy of the fastest reaction's top on the layer with one molecule missing, from the reactants, in eV", "methods_and_checks": ["Plane-wave PAW DFT on slabs in the DFT code. Learned potentials proposed the structures, r²SCAN+rVV10 converged them, and any other method is a single point on those. Energies have no zero-point terms. Each member has the fastest of its searched reactions, by transition-state theory at 250 °C and 10 Pa, so the sort can change along the series. A product can fall back until its by-product leaves, or until a further step uses it up, which is assumed to take a second. An H atom that splits off an arriving molecule on a metal is assumed not to return. The layer is one packing in a small periodic cell, on an ideal slab, and a missing molecule repeats in every cell. A real layer has a range of gaps, and boundaries and dirt, and can spread aside to make room. A co-reactant can also change it, as by hydrolysing a silane's remaining ligands. So these numbers don't say whether a real film grows. No barrier in a layer has been checked against a measurement. Forty cases on layers were searched again, from another seed and with twice the effort. In r²SCAN+rVV10, 76 bound states moved by 0.06 eV on average (5% of the binding), and three were lower by 0.2 to 0.9 eV. 126 reactions' tops moved by 0.15 eV (13% of their mean distance from the gas's level): 12 were lower by 0.2 to 1.3 eV, and 14 higher by 0.2 to 1.0. So the fastest rate at 250 °C moved over a hundredfold on 17 of 75 faces. Both searches share their potentials and their rules for sites, and can miss the same path. These are calculated steps on ideal slabs, and no forecast of whether or where a film grows, even where the methods agree. A rule that we built on such steps called 22 of 50 published cases of selective deposition rightly (44%), where always saying “no selectivity” gets 25."], "members": [{"member": "Mo(CO)₆ [hexacarbonylmolybdenum]", "note": "[C₈H₁₇S]* + Mo(CO)₆ → [C₈H₁₇S]Mo(CO)₅* + CO, where the inhibitor's group is in square brackets. Its top is a constrained structure, and no saddle.", "r²SCAN+rVV10": 2.56, "rev-vdW-DF2": 2.94, "optB88-vdW": 2.85}, {"member": "MoCl₅ [molybdenum pentachloride]", "note": "MoCl₅ → MoCl₅*, between the inhibitors. Its top is a constrained structure, and no saddle. Somewhere on its path inhibitors have moved across the face, with no barrier calculated for that.", "r²SCAN+rVV10": -0.55, "rev-vdW-DF2": -0.04, "optB88-vdW": -0.32}, {"member": "MoO₂Cl₂ [dichlorodioxomolybdenum]", "note": "MoO₂Cl₂ → MoO₂Cl₂*, between the inhibitors. Its top is a constrained structure, and no saddle.", "r²SCAN+rVV10": -0.44, "rev-vdW-DF2": -0.11, "optB88-vdW": -0.36}], "agreement": {"margin": 0.1, "all methods": {"on_each_member's_sign": {"agree": 2, "disagree": 0, "too_close_to_tell": 1}, "on_each_pair's_order": {"agree": 2, "disagree": 0, "too_close_to_tell": 1}}, "rev-vdW-DF2 against r²SCAN+rVV10": {"on_each_member's_sign": {"agree": 2, "disagree": 0, "too_close_to_tell": 1}, "on_each_pair's_order": {"agree": 2, "disagree": 0, "too_close_to_tell": 1}, "mean_difference": 0.407, "mean_absolute_difference_as_percent_of_the_mean_size": 34.4, "mean_absolute_difference_in_changes_between_members_as_percent_of_their_mean_size": 5.8}, "optB88-vdW against r²SCAN+rVV10": {"on_each_member's_sign": {"agree": 3, "disagree": 0}, "on_each_pair's_order": {"agree": 2, "disagree": 0, "too_close_to_tell": 1}, "mean_difference": 0.2, "mean_absolute_difference_as_percent_of_the_mean_size": 16.9, "mean_absolute_difference_in_changes_between_members_as_percent_of_their_mean_size": 6.8}}}]}